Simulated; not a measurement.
{"series": "Adsorption of F on AlN(10-10)", "what_changes": "how the surface is ended", "about": "These values are gathered from the members' own records, and the series may have further members that aren't given here. A pair of members is compared in the methods that have both. The methods disagree on it if two put it in opposite orders, each by more than any stated margin, and it's otherwise too close to tell if one is within that margin. Signs are counted likewise. A percentage is null where the mean size is within the margin. Agreement between methods doesn't show that they're right.", "quantities": [{"quantity": "adsorption energy, in eV", "methods_and_checks": ["Plane-wave PAW DFT, with one adsorbate in a periodic slab's cell. A learned potential proposed the poses, r²SCAN+rVV10 relaxed the best, and the other functionals took its lowest structure, which they relaxed again on metals and left as it was elsewhere, so another form may be lower in them. Each value is for the lowest structure found in which the adsorbate stays whole, counted from the clean slab and the free adsorbate, and is negative for binding. A member that reacted in every start, or in effect in its lowest structure, is missing. Reactions weren't searched for and no barrier was calculated, so a member with no remark on a lower product may be only metastable too. Members can also differ in their cell, as each one's coverage shows, and unlike surfaces in their slab's thickness and in how fully they're ended."], "members": [{"member": "bare AlN(10-10)", "note": "1.1 per nm²; F bonded to the surface's Al at 1.66 Å; its class is unchecked against measurements", "r²SCAN+rVV10": -4.81, "rev-vdW-DF2": -4.76, "RPBE-D3": -4.51, "HSE06-D3": -4.57, "ωB97M-V": -4.57}, {"member": "AlN(10-10), with one F on each top Al and one H on each top N", "note": "1.1 per nm²; F bonded to the surface's Al at 1.71 Å, with 1 Al–N bond of the slab opened; its class is unchecked against measurements", "r²SCAN+rVV10": -1.9, "rev-vdW-DF2": -1.95, "RPBE-D3": -1.52, "HSE06-D3": -1.43, "ωB97M-V": -1.59}, {"member": "AlN(10-10), with one NH₂ on each top Al and one H on each top N", "note": "1.1 per nm²; F bonded to the surface's Al at 1.75 Å, hydrogen-bonded; its class is unchecked against measurements", "r²SCAN+rVV10": -2.66, "rev-vdW-DF2": -2.78, "RPBE-D3": -2.49, "HSE06-D3": -2.27, "ωB97M-V": -2.27}, {"member": "AlN(10-10), with one OH on each top Al and one H on each top N", "note": "1.1 per nm²; F bonded to the surface's Al at 1.75 Å, hydrogen-bonded, with 1 Al–N bond of the slab opened; counted from a metastable form of the clean slab; its class is unchecked against measurements", "r²SCAN+rVV10": -2.2, "rev-vdW-DF2": -2.28, "RPBE-D3": -1.81, "HSE06-D3": -1.75, "ωB97M-V": -1.83}], "agreement": {"margin": 0.05, "all methods": {"on_each_member's_sign": {"agree": 4, "disagree": 0}, "on_each_pair's_order": {"agree": 6, "disagree": 0}}, "rev-vdW-DF2 against r²SCAN+rVV10": {"on_each_member's_sign": {"agree": 4, "disagree": 0}, "on_each_pair's_order": {"agree": 6, "disagree": 0}, "mean_difference": -0.05, "mean_absolute_difference_as_percent_of_the_mean_size": 2.6, "mean_absolute_difference_in_changes_between_members_as_percent_of_their_mean_size": 5.9}, "RPBE-D3 against r²SCAN+rVV10": {"on_each_member's_sign": {"agree": 4, "disagree": 0}, "on_each_pair's_order": {"agree": 6, "disagree": 0}, "mean_difference": 0.31, "mean_absolute_difference_as_percent_of_the_mean_size": 10.7, "mean_absolute_difference_in_changes_between_members_as_percent_of_their_mean_size": 8.1}, "HSE06-D3 against r²SCAN+rVV10": {"on_each_member's_sign": {"agree": 4, "disagree": 0}, "on_each_pair's_order": {"agree": 6, "disagree": 0}, "mean_difference": 0.387, "mean_absolute_difference_as_percent_of_the_mean_size": 13.4, "mean_absolute_difference_in_changes_between_members_as_percent_of_their_mean_size": 8.2}, "ωB97M-V against r²SCAN+rVV10": {"on_each_member's_sign": {"agree": 4, "disagree": 0}, "on_each_pair's_order": {"agree": 6, "disagree": 0}, "mean_difference": 0.327, "mean_absolute_difference_as_percent_of_the_mean_size": 11.3, "mean_absolute_difference_in_changes_between_members_as_percent_of_their_mean_size": 5.5}}}]}